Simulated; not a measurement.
{"formula": "RaSr2Sb2", "space_group": "P-3m1", "property": "band gap", "method": {"name": "HSE06, without phonons or spin–orbit coupling, but for the values that name the coupling", "program": "dft", "known_error": "In our tests on 150 semiconductors to which it gave 1 to 4 eV, HSE06 missed the measured gap by 0.3 eV on average, and was up to about 1 eV too narrow in ionic ones."}, "notes": ["The change that spin–orbit coupling makes to the gap is from HSE06 made self-consistent with it.", "In our tests on 16 gaps under 4 eV, HSE06 with the coupling was 0.2 eV narrower than measured on average, and it can be 1 eV narrower in an ionic crystal.", "The remaining notes are on the crystal's structure and ground state.", "Nearly all the compounds of Ra from which the hull is built are copies of like elements' compounds, so a missing competing phase is likelier than usual."], "structure": {"cell": {"a": 5.447, "c": 8.529}, "sites": [["Ra", "1a", 0, 0, 0], ["Sr", "2d", "1/3", "2/3", 0.3556], ["Sb", "2d", "1/3", "2/3", 0.7557]], "relaxed_in": "r²SCAN+rVV10", "starting_structure": "a guess, made by putting other elements into another crystal's structure, with its cell estimated from like compounds, by learned potentials and a fit to DFT's volumes"}, "values": {"band_gap_eV": 1.86, "gap_type": "indirect", "valence_top_at": "Γ", "conduction_bottom_at": "M", "least_direct_gap_eV": 2.05, "least_direct_gap_at": "M", "band_gap_with_spin_orbit_eV": 1.76, "least_direct_gap_with_spin_orbit_eV": 1.99}, "ground_state": {"method": "r²SCAN+rVV10", "program": "dft", "energy_above_hull_meV_per_atom": 0, "band_gap_eV": 1.59, "band_gap_with_spin_orbit_eV": 1.51, "magnetic_order": "none"}, "run_times": {"this_property": ["HSE06 single point with band energies, 2 runs (5 atoms): 11 s (18 k-points, bands at 1 k-point) and 21 s (75 k-points, bands at 6 k-points) on 16 vCPUs.", "HSE06+SOC single point with band energies (5 atoms, 18 k-points, bands at 1 k-point): 2.8 min on 32 vCPUs (Intel Xeon).", "Together these used 97 vCPU-minutes."]}}